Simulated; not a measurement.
{"reaction": "HCl + Si(OH)3(Si(OH)3) → SiH(OH)3 + SiCl(OH)3", "site": "Si(OH)3(Si(OH)3) stands for an oxygen vacancy, which is an Si–Si bond. The surface is silica.", "what": "Exchange. It breaks H–Cl and Si–Si, and makes H–Si and Si–Cl.", "about": "In area-selective deposition, unwanted growth often starts at a few sites or flaws of the surface that should stay bare. This is one first reaction at such a site, of a precursor, a fragment of one, an inhibitor, a co-reactant or a by-product. The second reactant is a small molecule that stands for one site of a surface, and its other groups only cap the bonds that would go on into the solid. It's free in the gas, so it lacks the solid's stiffness, crowding and neighbouring sites, and a cap that bends round and binds can set a value or a trend. Each molecule is taken as a monomer, though some dimerise, as many of Al's do. The entropies and rates are those of two free molecules, so they don't give a chance of sticking to a surface. The reaction was listed by rule, so the same pair may react faster in another way, and its molecules may never have been made. A complex may be held by a cap, and needn't be the lowest. Formulas show which atoms were joined at the start, and no multiple bonds.", "method": {"program": "PySCF 2.15.1, in Gaussian basis sets with density fitting. Elements beyond Kr have scalar-relativistic core potentials, and lighter ones no relativity.", "search": "The learned potential OrbMol-v2 searched each molecule's shapes, conformers and spins. It sought the path from random guesses with the bonds half made, and by drawing the free molecules together, and followed each saddle down on both sides. Isomers of one complex are taken to interconvert freely.", "structures": "The lowest few forms of each molecule and the lowest path's saddles were relaxed in ωB97X-D3(BJ), in def2-TZVP with def2-SVP on C and H. So were that path's intermediates, and the reactants' complex and the deepest one where the potential binds them by over 34 kJ/mol, in one whole spin. That functional also gave the harmonic vibrations (by finite differences), the dipoles, the Mayer bond orders and the Hirshfeld charges, whose free atoms are spherical, spin-restricted Hartree–Fock ones.", "energies": "Single points on those structures in def2-TZVPD, with no counterpoise correction. ωB97M-V is the main method, and each molecule has the spin that is lowest in it. Open shells are unrestricted, and so is a singlet saddle, pair's complex or molecule with a partly filled d shell, where ωB97X-D3(BJ) finds that lower. Those states were tested for stability only in that functional, from which the others start. The d⁰ molecules of Cr, Ru and Os were tested too, unless a doubt says otherwise, but are taken as open shells only where all four functionals prefer that by 8 kJ/mol or more, since exact exchange favours it. Other singlet molecules are restricted and untested. r²SCAN has no exact exchange, and usually puts barriers too low. Spin–orbit coupling is left out, but for the levels of free O, OH and halogen atoms, which are from separate first-order PBE0 runs in our DFT code.", "CCSD(T)": "On restricted Hartree–Fock orbitals with a frozen core, in def2-TZVPP, plus MP2's change on going to def2-QZVPP. It isn't extrapolated to a complete basis. Transition metals' outer s and p shells, and the d shells of Ga to Br and In to I, are correlated in these valence bases with no counterpoise correction, which overbinds their saddles and complexes (by up to 26 kJ/mol, or 39%, in a few tests in MP2).", "thermal_terms": "Ideal gases at 1 bar, of rigid rotors with unscaled harmonic vibrations, each in one conformer. The entropy of modes under about 100 cm⁻¹ is damped by Grimme's formula. All the methods share these terms.", "rates": "Transition-state theory from the free reactants over each saddle, with Eckart's tunnelling. That is in series with their meeting, as hard spheres 5 Å across, and with the products' parting, by detailed balance with such a meeting (or for a single product, with its falling apart at kT/h). They're forward rates, in the limit of high pressure, with any complex in a steady state. An error of 10 kJ/mol changes one eightfold at 300 °C. The shared entropies' error can be tenfold too, and isn't in the spread."}, "known_errors": ["Against measurements on small molecules, ωB97M-V missed three of our five marks. Its reaction enthalpies are off by 7 kJ/mol on average (8%) in 27 cases with no transition metal, which passed, and by 20 (24%) in 14 with one, which missed. Its 16 rates of abstraction are off threefold on average, which passed. Its 12 other rates are off twentyfold, and their changes between like cases by 106%, which missed. The worst are its only two of transition metals: Ti(NMe2)4 with NH3 is ten million times too slow, for no known reason, and Fe(CO)4 with H2, which changes spin, 20,000 times too fast. Its 20 activation energies are off by 7 kJ/mol (42%), which missed. In that order CCSD(T), which lacks that Ti case, is off by 6%, 16%, elevenfold, eightfold and 21%. Four more cases have no calculated rate. Nearly all the rates are of silanes and germanes, and none is of Mo, W, Ru, Rh or Ir, nor of an exchange between centres, a silylation, an addition to an oxo or a transfer of O.", "In 47 random cases with a rate, most of them small, a separate search from other random starts gave one over ten times higher in 1 (2%), by 300,000 times, and over ten times lower in 2.", "DFT refines only the potential's lowest saddle for a stage, unless that fails. ", "No site's model was checked against a measurement on a surface. So a small difference between two sites may be chance."], "molecules": {"HCl": {"spin": "singlet", "reacting_bonds": ["H–Cl 1.28 Å, order 0.99"], "dipole_D": 1.26, "symmetry_number": 1}, "Si(OH)3(Si(OH)3)": {"spin": "singlet", "reacting_bonds": ["Si–Si 2.32 Å, order 0.88"], "charges_e": ["Si +0.42"], "dipole_D": 0.12, "symmetry_number": 2}, "SiH(OH)3": {"spin": "singlet", "reacting_bonds": ["H–Si 1.48 Å, order 0.96"], "dipole_D": 1.63, "symmetry_number": 1}, "SiCl(OH)3": {"spin": "singlet", "reacting_bonds": ["Si–Cl 2.06 Å, order 1.13"], "charges_e": ["Si +0.52"], "dipole_D": 0.68, "symmetry_number": 3}}, "reaction_enthalpy_at_298_K_kJ_mol": {"ωB97M-V": -124.9, "PW6B95-D3(BJ)": -119.2, "PBE0-D3(BJ)": -112.5, "r²SCAN-D4": -122.3, "CCSD(T)": -122.1, "range": "12.4 kJ/mol, 10% of their mean size", "signs": "agree"}, "of_which_zero_point_kJ_mol": 4.6, "reaction_entropy_at_298_K_J_mol_K": 35.6, "ωB97M-V_reaction_free_energy_at_1_bar_kJ_mol": {"100 °C": -138.7, "200 °C": -142.9, "300 °C": -146.9, "400 °C": -151.0}, "paths": [{"whole_spin": "singlet", "tries": 224, "path": "The lowest found. A lower one may exist.", "stages": [{"saddle_between": "the reactants' complex and the products' complex, by descents on the potential, whose saddle is like this one", "imaginary_mode_cm-1": "906i", "enthalpy_over_the_free_reactants_at_298_K_kJ_mol": {"ωB97M-V": 81.2, "PW6B95-D3(BJ)": 72.9, "PBE0-D3(BJ)": 62.1, "r²SCAN-D4": 46.0, "CCSD(T)": 88.9, "range": "42.9 kJ/mol, 61% of their mean size", "signs": "agree"}, "of_which_zero_point_kJ_mol": 3.7, "entropy_at_298_K_J_mol_K": -153.7, "parting": ["H–Cl 1.62 Å, order 0.38", "Si–Si 2.50 Å, order 0.54"], "forming": ["H–Si 1.84 Å, order 0.29", "Si–Cl 3.01 Å, order 0.18"], "other_bonds_between_the_two": ["H–Si 1.78 Å, order 0.28"], "charge_on_the_first_reactants_atoms_e": -0.26, "structure_Å": "Cl 0.00 0.00 0.00; H 0.74 -0.23 1.43; O 0.45 2.05 2.46; H -0.19 2.06 1.74; Si 1.69 1.02 2.27; O 2.74 1.24 1.06; H 2.38 1.10 0.18; O 2.60 0.99 3.63; H 2.11 0.96 4.46; Si 1.13 -1.36 2.81; O 0.08 -2.38 2.12; H -0.17 -2.21 1.21; O 0.63 -1.02 4.33; H -0.29 -1.22 4.54; O 2.64 -1.97 2.79; H 3.34 -1.43 3.18"}], "lowest_complexes_found": [{"what": "the products' complex", "enthalpy_over_the_free_reactants_at_298_K_kJ_mol": {"ωB97M-V": -167.8, "PW6B95-D3(BJ)": -159.3, "PBE0-D3(BJ)": -158.3, "r²SCAN-D4": -167.9, "range": "9.6 kJ/mol, 6% of their mean size", "signs": "agree"}, "entropy_at_298_K_J_mol_K": -136.2, "parting": ["H–Cl 5.11 Å, order 0.00", "Si–Si 4.38 Å, order 0.00"], "forming": ["H–Si 1.48 Å, order 0.96", "Si–Cl 2.06 Å, order 1.13"], "charge_on_the_first_reactants_atoms_e": -0.23}]}], "rates": {"°C": [100, 200, 300, 400], "log10_rate_constant_cm3_per_molecule_and_s": {"ωB97M-V": [-25.6, -23.1, -21.4, -20.2], "PW6B95-D3(BJ)": [-24.4, -22.2, -20.7, -19.6], "PBE0-D3(BJ)": [-22.9, -21.0, -19.7, -18.8], "r²SCAN-D4": [-20.6, -19.2, -18.2, -17.5], "CCSD(T)": [-26.6, -23.9, -22.1, -20.8], "range": [6.0, 4.7, 3.9, 3.3]}, "ωB97M-V_log10_chance_per_collision": [-16.2, -13.7, -12.1, -11.0], "ωB97M-V_limited_at_300_°C_by": "a saddle", "ωB97M-V_tunnelling_factor_at_the_highest_saddle": [1.8, 1.4, 1.3, 1.2]}, "run_times": ["search over shapes, conformers and spins, with the learned potential OrbMol-v2, 4 runs (2 to 14 atoms): 10 to 56 s each on 4 vCPUs (AMD EPYC, Intel Xeon).", "ωB97X-D3(BJ) relaxations and vibrations, and single points in four functionals, in PySCF, 2 runs (2 to 8 atoms): 8 to 155 s each on 4 vCPUs (AMD EPYC, Intel Xeon).", "ωB97X-D3(BJ) relaxations and vibrations, and single points in four functionals, in PySCF, 2 runs (8 to 14 atoms): 154 to 511 s each on 8 vCPUs (AMD EPYC).", "search for a reaction's path, with the learned potential OrbMol-v2, 2 runs (16 atoms): 673 to 756 s each on 16 vCPUs (AMD EPYC).", "ωB97X-D3(BJ) saddle search and vibrations, and single points in four functionals, in PySCF (16 atoms): 1,026 s on 16 vCPUs (AMD EPYC).", "ωB97X-D3(BJ) relaxation of a complex, its vibrations, and single points in four functionals, in PySCF (16 atoms): 1,630 s on 16 vCPUs (AMD EPYC).", "CCSD(T) in a triple-zeta basis, and MP2 in that and a quadruple-zeta one, in PySCF (16 atoms): 3,350 s on 32 vCPUs (AMD EPYC).", "CCSD(T) in a triple-zeta basis, and MP2 in that and a quadruple-zeta one, in PySCF (2 atoms): 4 s on 4 vCPUs (AMD EPYC).", "CCSD(T) in a triple-zeta basis, and MP2 in that and a quadruple-zeta one, in PySCF (14 atoms): 1,543 s on 16 vCPUs (AMD EPYC).", "CCSD(T) in a triple-zeta basis, and MP2 in that and a quadruple-zeta one, in PySCF, 2 runs (8 atoms): 144 to 360 s each on 8 vCPUs (AMD EPYC)."]}